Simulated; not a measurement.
{"title": "B dissolved in WC, between its sites and at its vacancies", "series": ["B in conducting carbides, at vacancies", "B in conducting carbides, between the sites", "Light impurities in WC, at C vacancies", "Light impurities in WC, at W vacancies", "Light impurities in WC, between the sites"], "method": "Plane-wave PAW DFT in VASP 6.6.1, in a neutral periodic cell of the ideal crystal, of fixed size, with no spin–orbit coupling. The supercells have no spin, though PBEsol tested the guest's main structures for a moment. The learned potentials PET-OMat-S 1.0 and PET-MAD-S 1.6 proposed structures and shaped the optimiser's steps, and give none of the values. r²SCAN relaxed them with quicker settings: a coarse 2×2×2 k-mesh, a smearing of 0.2 eV, a cutoff of 400 eV, and softer PAW datasets, some with fewer semicore shells. Those also gave the guest's force constants, by central differences with the host held still. Its final energies are single points at 500 eV, with the recommended or harder datasets, on a 5×5×5 mesh in the coarse mesh's density (Harris's energy), extrapolated from a smearing of 0.1 eV to none. For those each structure was given any symmetry that it had within 0.1 Å, and stretched to those datasets' lattice, which was relaxed at 800 eV. r²SCAN+rVV10, PBEsol and RPBE gave single points at those structures on the coarse mesh, stretched to each one's own lattice (for r²SCAN+rVV10 only to first order, by the pressure), and take r²SCAN's correction for the mesh and its force constants. Each relaxed its own gases and elements.", "search": "Each potential relaxed the guest from starts all over the crystal and within 2.8 Å of each vacancy, and shook the lowest forms. Forms with a neighbour of another element in the vacancy, and the guest at that neighbour's site, were also sought. r²SCAN screened the unlike low ones by single points, and relaxed the likeliest. A lower form can be missed, and the guest meets no other defect or guest. Twenty random cases were searched again, harder and from another seed but with the same potentials. They gave no lower interstitial, and one trap that was 0.04 eV lower. ", "definitions": "A solution energy is that of putting one guest atom in the crystal, in the lowest form found, and is positive where that costs energy. It's static unless it has the zero-point energies, of the guest and the gas alone. At a vacancy the guest may take the empty site or lie beside it, and the removed atom joins its own pure element (diamond; body-centred cubic W), so those energies are lower in a crystal that is poor in that element, and the sites are not for one equilibrium. A binding energy is that gained when an interstitial guest meets a vacancy that is already there. A solubility is the guests per host atom in equilibrium with 1 bar of each named gas, for an ideal gas and guests that don't meet. Above about −2 it only says how far the guest's activity must fall for the solution to be dilute, and any compound that the guest forms with the host would cap it. Values at a temperature count the guest's own harmonic vibrations and its equivalent places, but not the host's vibrations, expansion, melting or changes of phase, which can be worth a decade or two. A relaxation volume is the defect's swelling of the crystal at a fixed shape: the rise in the cell's pressure times its volume, over the bulk modulus for an even scaling of the perfect crystal. A free crystal's can differ much where the crystal is anisotropic or its atoms shift under pressure, and a small one even in sign. The strain energy is roughly what the even swelling would release, and hasn't been taken off.", "known_errors": "We found no sound measurement for this sort of guest and host, so these values are unchecked. In tests, a still finer mesh moved solution and binding energies by up to 0.07 eV (6%) in eight cases, harder datasets at 600 eV by up to 0.04 eV (1%) in six, and a self-consistent density moved five solution energies by up to 0.03 eV (1%). Seventeen metals' vacancies were within 3% of a second program's. The fine mesh's own correction can be 0.6 eV (20 to 60%), so the other methods, which borrow it, aren't wholly independent. The cell's size wasn't tested. Relaxation volumes come from the coarse mesh, and were up to 12% off for five interstitials, and probably about 20% for copper's vacancy, though one doubtful test gave 50%.", "host": {"name": "WC", "structure": "WC type", "space_group": "P-6m2 (187)", "r²SCAN lattice constants, Å": [2.917, 2.917, 2.839], "r²SCAN bulk modulus, under a uniform stretch with no relaxation, GPa": 405, "supercell": "128 sites, about 11 Å or more from their images", "formation energy, eV per atom": {"r²SCAN": -0.21, "r²SCAN+rVV10": -0.21, "PBEsol": -0.23, "RPBE": -0.19}, "r²SCAN mean Bader charges, e": {"W": 1.43, "C": -1.43}}, "forms": {"as an interstitial": {"solution energy, eV": {"from α-rhombohedral B": {"static": {"r²SCAN": 0.83, "r²SCAN+rVV10": 0.8, "PBEsol": 0.72, "RPBE": 0.86}}, "from B₂H₆, leaving H₂": {"static": {"r²SCAN": 0.95, "r²SCAN+rVV10": 0.84, "PBEsol": 0.77, "RPBE": 1.0}, "with zero-point energies": {"r²SCAN": 0.65, "r²SCAN+rVV10": 0.53, "PBEsol": 0.47, "RPBE": 0.7}}}, "agreement": "r²SCAN, r²SCAN+rVV10, PBEsol and RPBE put the static solution energy from α-rhombohedral B from 0.72 to 0.86 eV, a spread of 17% of r²SCAN's value.", "log₁₀ of the solubility in this form": {"under B₂H₆ and H₂": {"100 °C": {"r²SCAN": -5.8, "r²SCAN+rVV10": -4.2, "PBEsol": -3.4, "RPBE": -6.6}, "400 °C": {"r²SCAN": -1.1, "r²SCAN+rVV10": -0.3, "PBEsol": 0.1, "RPBE": -1.6}, "800 °C": {"r²SCAN": 1.1, "r²SCAN+rVV10": 1.6, "PBEsol": 1.9, "RPBE": 0.8}}}, "r²SCAN's lowest form": {"form": "The guest lies 1.68 Å from the nearest site, which is one of C.", "guest's nearest atoms' distances, Å": {"C": [1.67, 1.67, 1.67]}, "guest's Bader charge, e": 0.73, "guest's Bader volume, Å³": 4.3, "quanta of the guest's vibrations, meV": [86, 93, 93], "relaxation volume, Å³": 4.4, "strain energy of the fixed cell, eV": 0.02, "atoms around the guest (x y z from it, Å)": "C -1.45 0.84 0.00; C 1.45 0.84 0.00; C 0.00 -1.67 0.00; W -1.50 -0.87 -1.46; W -1.50 -0.87 1.46; W 1.50 -0.87 -1.46; W 1.50 -0.87 1.46; W 0.00 1.74 -1.46; W 0.00 1.74 1.46; C -1.46 0.85 2.85; C -1.46 0.85 -2.85; C 1.46 0.85 2.85; C 1.46 0.85 -2.85; C 0.00 -1.69 2.85; C 0.00 -1.69 -2.85; C 0.00 3.37 0.00; C 2.92 -1.69 0.00; C -2.92 -1.69 0.00"}}, "at the C vacancy": {"lone vacancy's formation energy, eV": {"r²SCAN": 2.55, "r²SCAN+rVV10": 2.63, "PBEsol": 2.61, "RPBE": 2.36}, "solution energy, with the making of the vacancy, eV": {"from α-rhombohedral B": {"static": {"r²SCAN": 0.8, "r²SCAN+rVV10": 0.82, "PBEsol": 0.73, "RPBE": 0.68}}, "from B₂H₆, leaving H₂": {"static": {"r²SCAN": 0.92, "r²SCAN+rVV10": 0.85, "PBEsol": 0.78, "RPBE": 0.81}, "with zero-point energies": {"r²SCAN": 0.61, "r²SCAN+rVV10": 0.54, "PBEsol": 0.48, "RPBE": 0.51}}}, "binding energy, eV": {"static": {"r²SCAN": 2.58, "r²SCAN+rVV10": 2.62, "PBEsol": 2.6, "RPBE": 2.55}, "with zero-point energies": {"r²SCAN": 2.58, "r²SCAN+rVV10": 2.62, "PBEsol": 2.61, "RPBE": 2.55}}, "agreement": "r²SCAN, r²SCAN+rVV10, PBEsol and RPBE put the static binding energy from 2.55 to 2.62 eV, a spread of 3% of r²SCAN's value.", "log₁₀ of the vacancies per host atom that would trap half of the guests": {"100 °C": {"r²SCAN": -35.2, "r²SCAN+rVV10": -35.8, "PBEsol": -35.6, "RPBE": -34.8}, "400 °C": {"r²SCAN": -19.7, "r²SCAN+rVV10": -20.0, "PBEsol": -19.9, "RPBE": -19.5}, "800 °C": {"r²SCAN": -12.5, "r²SCAN+rVV10": -12.7, "PBEsol": -12.6, "RPBE": -12.3}}, "in r²SCAN": {"form": "The guest is on a site of C, 0.0 Å from its centre.", "guest's nearest atoms' distances, Å": {"W": [2.22, 2.22, 2.22, 2.22, 2.22, 2.22], "C": [2.84, 2.84]}, "guest's Bader charge, e": -0.89, "guest's Bader volume, Å³": 8.6, "quanta of the guest's vibrations, meV": [83, 83, 93], "relaxation volume, Å³": 1.8, "strain energy of the fixed cell, eV": 0.0, "atoms around the guest (x y z from it, Å)": "W 0.00 -1.70 -1.43; W 0.00 -1.70 1.43; W -1.47 0.85 -1.43; W -1.47 0.85 1.43; W 1.47 0.85 -1.43; W 1.47 0.85 1.43; C 0.00 0.00 2.84; C 0.00 0.00 -2.84; C 2.92 0.00 0.00; C -2.92 0.00 0.00; C -1.46 2.53 0.00; C 1.46 2.53 0.00; C 1.46 -2.53 0.00; C -1.46 -2.53 0.00"}}, "at the W vacancy": {"lone vacancy's formation energy, eV": {"r²SCAN": 6.42, "r²SCAN+rVV10": 6.64, "PBEsol": 6.71, "RPBE": 6.02}, "solution energy, with the making of the vacancy, eV": {"from α-rhombohedral B": {"static": {"r²SCAN": 5.4, "r²SCAN+rVV10": 5.55, "PBEsol": 5.63, "RPBE": 5.14}}, "from B₂H₆, leaving H₂": {"static": {"r²SCAN": 5.52, "r²SCAN+rVV10": 5.59, "PBEsol": 5.68, "RPBE": 5.28}, "with zero-point energies": {"r²SCAN": 5.2, "r²SCAN+rVV10": 5.27, "PBEsol": 5.37, "RPBE": 4.97}}}, "binding energy, eV": {"static": {"r²SCAN": 1.85, "r²SCAN+rVV10": 1.89, "PBEsol": 1.8, "RPBE": 1.74}, "with zero-point energies": {"r²SCAN": 1.87, "r²SCAN+rVV10": 1.91, "PBEsol": 1.82, "RPBE": 1.76}}, "agreement": "r²SCAN, r²SCAN+rVV10, PBEsol and RPBE put the static binding energy from 1.74 to 1.89 eV, a spread of 8% of r²SCAN's value.", "log₁₀ of the vacancies per host atom that would trap half of the guests": {"100 °C": {"r²SCAN": -26.4, "r²SCAN+rVV10": -27.0, "PBEsol": -25.8, "RPBE": -25.0}, "400 °C": {"r²SCAN": -15.3, "r²SCAN+rVV10": -15.6, "PBEsol": -14.9, "RPBE": -14.5}, "800 °C": {"r²SCAN": -10.1, "r²SCAN+rVV10": -10.3, "PBEsol": -9.9, "RPBE": -9.6}}, "in r²SCAN": {"form": "The guest lies 1.39 Å from the nearest site, which is one of W. Site with no atom of its own within 0.7 Å: W (1.4 Å from the guest).", "guest's nearest atoms' distances, Å": {"C": [1.55, 1.55]}, "guest's Bader charge, e": 1.14, "guest's Bader volume, Å³": 5.0, "quanta of the guest's vibrations, meV": [34, 88, 115], "relaxation volume, Å³": 0.4, "strain energy of the fixed cell, eV": 0.0, "atoms around the guest (x y z from it, Å)": "C 1.45 0.17 0.53; C -1.45 0.17 0.53; W 0.00 1.10 1.94; W 1.47 -1.49 -0.92; W -1.47 -1.49 -0.92; C 0.00 -2.36 0.53; C 1.53 0.17 -2.39; C -1.53 0.17 -2.39; W 1.47 -1.49 1.94; W -1.47 -1.49 1.94; C 0.00 2.85 0.58; W 2.90 1.03 -0.94; W -2.90 1.03 -0.94; C 0.00 -2.33 -2.33"}}}, "run_times": ["a perfect crystal, relaxed in r²SCAN in VASP, 5 runs (1 to 12 atoms): 68 to 417 s each on 32 vCPUs (AMD EPYC, Intel Xeon).", "a perfect crystal, relaxed in PBEsol in VASP, 4 runs (1 to 12 atoms): 49 to 209 s each on 32 vCPUs (AMD EPYC, Intel Xeon).", "a perfect crystal, relaxed in RPBE in VASP, 4 runs (1 to 12 atoms): 35 to 324 s each on 32 vCPUs (AMD EPYC, Intel Xeon).", "a perfect crystal, relaxed in r²SCAN+rVV10 in VASP, 4 runs (1 to 12 atoms): 68 to 400 s each on 32 vCPUs (AMD EPYC, Intel Xeon).", "a reference gas, relaxed in r²SCAN in VASP, with its vibrations, 2 runs (2 to 8 atoms): 197 to 926 s each on 16 vCPUs (AMD EPYC).", "a reference gas, relaxed in PBEsol in VASP, with its vibrations, 2 runs (2 to 8 atoms): 195 to 347 s each on 16 vCPUs (AMD EPYC).", "a reference gas, relaxed in RPBE in VASP, with its vibrations, 2 runs (2 to 8 atoms): 90 to 338 s each on 16 vCPUs (AMD EPYC).", "a reference gas, relaxed in r²SCAN+rVV10 in VASP, with its vibrations, 2 runs (2 to 8 atoms): 550 to 2,376 s each on 16 vCPUs (AMD EPYC).", "single points in r²SCAN and r²SCAN+rVV10 in VASP, with Bader charges by critic2, and r²SCAN's levels on the fine mesh, 9 runs (127 to 129 atoms): 1,863 to 6,990 s each on 32 vCPUs (AMD EPYC, Intel Xeon).", "a PBEsol single point in VASP, on the coarse mesh, 9 runs (127 to 129 atoms): 521 to 1,108 s each on 16 vCPUs (AMD EPYC, Intel Xeon).", "a RPBE single point in VASP, on the coarse mesh, 9 runs (127 to 129 atoms): 922 to 1,403 s each on 16 vCPUs (AMD EPYC, Intel Xeon).", "a search for forms and paths with the learned potential PET-OMat-S 1.0, which only proposes structures (129 atoms): 1,157 s on 8 vCPUs (Intel Xeon).", "a search for forms and paths with the learned potential PET-MAD-S 1.6, which only proposes structures (129 atoms): 3,629 s on 8 vCPUs (AMD EPYC).", "the choice of the next runs, with any further paths from the learned potential PET-OMat-S 1.0, 9 runs: 1 to 3 s each on 4 vCPUs (AMD EPYC, Intel Xeon).", "a r²SCAN single point in VASP, to screen a proposed structure, 27 runs (127 to 129 atoms): 545 to 1,907 s each on 16 vCPUs (AMD EPYC, Intel Xeon).", "a r²SCAN relaxation in VASP, with the guest's force constants, 4 runs (128 to 129 atoms): 1,248 to 3,539 s each on 32 vCPUs (AMD EPYC, Intel Xeon).", "a r²SCAN search for a saddle in VASP, with the guest's force constants and a descent to its ends, 5 runs (129 atoms): 1,574 to 9,190 s each on 32 vCPUs (AMD EPYC).", "a r²SCAN search for a saddle in VASP, from an elastic band, with the guest's force constants and a descent to its ends, 3 runs (129 atoms): 3,939 to 11,928 s each on 32 vCPUs (AMD EPYC).", "PBEsol single points in VASP, with and without spin, 4 runs (128 to 129 atoms): 1,737 to 2,906 s each on 16 vCPUs (AMD EPYC, Intel Xeon).", "a search for single sites' forms with the learned potential PET-MAD-S 1.6, which only proposes structures, 2 runs (127 atoms): 602 to 672 s each on 4 vCPUs (AMD EPYC).", "a search for single sites' forms with the learned potential PET-OMat-S 1.0, which only proposes structures, 2 runs (127 atoms): 500 to 505 s each on 4 vCPUs (AMD EPYC).", "a r²SCAN relaxation in VASP, 2 runs (127 atoms): 729 to 966 s each on 32 vCPUs (AMD EPYC).", "a search for the guest's forms at a vacancy with the learned potential PET-OMat-S 1.0, which only proposes structures, 4 runs (128 atoms): 76 to 167 s each on 8 vCPUs (Intel Xeon).", "a search for the guest's forms at a vacancy with the learned potential PET-MAD-S 1.6, which only proposes structures, 2 runs (128 atoms): 121 to 423 s each on 8 vCPUs (AMD EPYC, Intel Xeon)."]}